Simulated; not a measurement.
{"series": "Pairs of Hf on a site of Al with a defect on a site of Al in θ-Al2O3, at the charge -2", "what_changes": "the partner", "about": "These values are gathered from the members' own records, and the series may have further members that aren't given here. A pair of members is compared in the methods that have both. The methods disagree on it if two put it in opposite orders, each by more than any stated margin, and it's otherwise too close to tell if one is within that margin. Signs are counted likewise. A percentage is null where the mean size is within the margin. Agreement between methods doesn't show that they're right.", "quantities": [{"quantity": "the relaxation volume with the Fermi level tied to the valence band's edge, in Å³", "methods_and_checks": ["Plane-wave PAW DFT, from supercells' stresses, with each method on its own lattice. Against measurements, and as a share of their mean size, HSE06 missed the volumes of 12 dopants in Si, Ge, GaAs and diamond by 20% on average, the pressure shifts of 16 levels in Si, Ge, GaAs and InP by 19%, and the traceless dipoles of 6 defects in Si and diamond by 26%, with every clear sign right. Most of those levels' shifts are largely the band's own. No other host was checked, and so no oxide or nitride."], "members": [{"member": "Si on a site of Al", "HSE06": 15.6, "DD-r²SCAN": 15.0, "r²SCAN": 15.6}, {"member": "a vacancy of Al", "HSE06": 5.0, "DD-r²SCAN": 4.4, "r²SCAN": 4.5}], "agreement": {"margin": 0.7, "all methods": {"on_each_member's_sign": {"agree": 2, "disagree": 0}, "on_each_pair's_order": {"agree": 1, "disagree": 0}}, "DD-r²SCAN against HSE06": {"on_each_member's_sign": {"agree": 2, "disagree": 0}, "on_each_pair's_order": {"agree": 1, "disagree": 0}, "mean_difference": -0.6, "mean_absolute_difference_as_percent_of_the_mean_size": 5.8, "mean_absolute_difference_in_changes_between_members_as_percent_of_their_mean_size": 0.0}, "r²SCAN against HSE06": {"on_each_member's_sign": {"agree": 2, "disagree": 0}, "on_each_pair's_order": {"agree": 1, "disagree": 0}, "mean_difference": -0.25, "mean_absolute_difference_as_percent_of_the_mean_size": 2.4, "mean_absolute_difference_in_changes_between_members_as_percent_of_their_mean_size": 4.7}}}]}